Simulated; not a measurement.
{"material": "Fd-3m ZnGa₂O₄(110) on P-43m Cu₃NbSe₄(110)", "family": "junctions of semiconductors and insulators", "design": {"substrate": "Cu3NbSe4", "film": "ZnGa2O4", "fit": 1}, "method": "One abrupt interface between two stoichiometric slabs in vacuum, at 0 K, with the film strained to the substrate. Indices are on the axes of each space group's standard setting. Each crystal was relaxed beforehand in r²SCAN+rVV10 in VASP. The learned potential PET-MAD ranked its faces and endings, and with D3 chose the arrangement, and but for magnetic metals and some other magnets set the film's thinning and inner displacements and each slab's far face, which DFT holds as they are. r²SCAN+rVV10 in our DFT code (PAW, 480 eV, dipole correction) relaxed up to 6 Å on each side of the interface, and the same atoms of each slab alone, for up to three pairs of endings. The values are those of the pair with the highest work of separation less the cost of its two cuts, which is the potential's less what the bare slabs gain in DFT. Band edges are those of the unstrained bulk crystals in HSE06, plus any spin–orbit shift from r²SCAN in VASP, lined up by the atoms' potentials in each slab's middle, and followed to the interface along any field there.", "check_against_measurements": {"summary": "The valence offsets were compared with published measurements on 103 pairs, whatever face was measured, and the conduction offsets on 40, many of them derived from measured gaps. They were 0.91 and 0.93 eV off (root mean square). Half of the valence offsets were within 0.38 eV, but 19 missed by over 1 eV, and the worst by 3.9 eV. Sorted afterwards, those with a face that is said to be made neutral by a partly filled plane, or with a warning of a field, did no better than predicting no change, and those with a gap of over 6 eV were about 1.2 eV off. The work and the dipole are unchecked. About a fifth of the library was added after this comparison: most of its magnets, ordered alloys and semimetals, every crystal of over 24 atoms, and those with Pr, Nd or a noble gas.", "properties": {"valence offset": {"bar": "missed, with a mean error in a change of 0.92 eV, against a bar of 0.35 and 1.76 for predicting no change", "least_change_taken_as_resolved": "0.95 eV"}, "conduction offset": {"bar": "missed, with a mean error in a change of 0.70 eV, against a bar of 0.35 and 1.42 for predicting no change", "least_change_taken_as_resolved": "0.95 eV"}}}, "known_limit": "Our DFT code often warns that a k-mesh, which is shifted off Γ, lacks the crystal's symmetry. For 107 bulk crystals with that warning, the HSE06 gaps were within 0.1 eV of VASP's. Its effect on the slabs is untested.", "warnings": ["Nothing tests how far the two crystals would react in time, or whether this interface could be grown. Other faces, endings or oxygen contents can give very different values."], "caution": "Some of these results are doubtful; see the notes after them.", "substrate": {"formula": "Cu3NbSe4", "space_group": "P-43m", "lattice_lengths_A": [5.622, 5.622, 5.622], "face": "(110)", "cells_in_the_ending": 1, "outer_planes_before_relaxing": "CuSe, CuNbSe₂ at 2.0 Å (the cut goes through a plane of Cu₂Se₂, and leaves it partly filled, with CuSe)", "on_the_relaxed_bare_face": "each element's outermost atom lies at a depth of 0.0 Å for Se, 0.4 Å for Cu and 2.0 Å for Nb", "hse06_gap_eV": 2.15, "r2scan_rvv10_gap_without_spin_orbit_coupling_eV": 1.51, "spin_orbit_coupling_included": true, "bare_ionisation_energy_eV": 5.36, "bare_electron_affinity_eV": 3.22}, "film": {"formula": "ZnGa2O4", "space_group": "Fd-3m", "lattice_lengths_A": [8.322, 8.322, 8.322], "face": "(110)", "cells_in_the_ending": 1, "outer_planes_before_relaxing": "GaO₂, Zn₂Ga₂O₄ at 1.6 Å, Ga₂O₄ at 3.1 Å (the cut goes through a plane of Ga₂O₄, and leaves it partly filled, with GaO₂)", "on_the_relaxed_bare_face": "each element's outermost atom lies at a depth of 0.0 Å for O, 0.5 Å for Ga and 1.5 Å for Zn", "note": "The lattice lengths are the unstrained crystal's, and the bare levels the strained film's.", "hse06_gap_eV": 4.42, "r2scan_rvv10_gap_without_spin_orbit_coupling_eV": 3.2, "spin_orbit_coupling_included": true, "bare_ionisation_energy_eV": 8.59, "bare_electron_affinity_eV": 4.17}, "fit": "1 cell of ZnGa₂O₄(110) on 1 of Cu₃NbSe₄(110), with [1-10] along [001], in 44.7 Å² and 146 atoms; the film is strained by −4.5% and −4.5% in the plane and +4.0% along its normal", "values": {"valence_offset_eV": -2.76, "conduction_offset_eV": -0.49, "work_of_separation_J_per_m2": 1.16, "shortest_distance_across_A": 1.99, "interface_dipole_eV": 0.47, "alignment": "staggered (type II), with the lower conduction edge in ZnGa₂O₄ and the higher valence edge in Cu₃NbSe₄"}, "standard_errors": {}, "definitions": {"valence_offset_eV": "The film's valence edge less the substrate's.", "conduction_offset_eV": "The film's conduction edge less the substrate's.", "work_of_separation_J_per_m2": "The energy to part the interface into two relaxed slabs, with the film still strained.", "shortest_distance_across_A": "The shortest distance between an atom of the substrate and one of the film.", "interface_dipole_eV": "How far joining raises the film's levels against the substrate's, from where a common vacuum level puts them."}, "search": ["the learned potential PET-MAD, with D3's dispersion, relaxed 32 placings, and has a work of separation of 1.25 J/m² for this one", "Cu₃NbSe₄ ends, before relaxing and in one cell of its face, in CuSe, CuNbSe₂ at 2.0 Å (the cut goes through a plane of Cu₂Se₂, and leaves it partly filled, with CuSe)", "ZnGa₂O₄ ends, before relaxing and in one cell of its face, in GaO₂, Zn₂Ga₂O₄ at 1.6 Å, Ga₂O₄ at 3.1 Å (the cut goes through a plane of Ga₂O₄, and leaves it partly filled, with GaO₂)"], "other_endings": [], "bonding": "shortest distance across 1.99 Å (O–Cu, the film's atom first); contacts within 1.17 times their covalent radii and 0.7 Å of both atoms' shortest: O–Cu 2.2 per nm² at 1.99 Å, O–Nb 2.2 per nm² at 2.19 Å, Ga–Se 2.2 per nm² at 2.50 Å, Zn–Se 2.2 per nm² at 2.50 Å", "structure": {"cell_A": [[5.622, 0.0, 0.0], [0.0, 7.951, 0.0], [0.0, 0.0, 60.48]], "symbols": "Se Cu Cu Nb Se Se Se Cu Cu Se Cu Nb Se Se Se Cu Cu Se Cu Nb Se Se Se Cu Cu Se Cu Nb Se Se Se Cu Cu Se Cu Nb Se Se Se Cu Cu Se Cu Nb Se Se Cu Se O Ga O Zn Zn Ga Ga O O O O O O Ga Ga O O Zn Zn Ga Ga O O O O O O Ga Ga O O Zn Zn Ga Ga O O O O O O Ga Ga O O Zn Zn Ga Ga O O O O O O Ga Ga O O Zn Zn Ga Ga O O O O O O Ga Ga O O Zn Zn Ga Ga O O O O O O Ga Ga O O Zn Zn Ga Ga O O O O O Ga O", "substrate_atoms": 48, "positions_from_the_learned_potential_A": [[4.3, 0.24, 7.28], [3.05, 2.12, 7.78], [0.01, 0.03, 9.3], [2.81, 7.94, 9.25], [1.38, 2.06, 9.39], [1.4, 6.0, 9.25], [4.23, 3.98, 11.27], [2.76, 5.95, 11.25], [2.85, 1.96, 11.31], [4.21, 7.91, 11.27], [0.0, 3.98, 13.26], [2.81, 3.98, 13.26], [1.4, 5.98, 13.26], [1.4, 1.98, 13.26], [4.23, 0.0, 15.24], [2.81, 1.99, 15.25], [2.81, 5.96, 15.25], [4.23, 3.98, 15.26], [0.0, 0.0, 17.24], [2.81, 0.0, 17.24], [1.4, 2.0, 17.24], [1.4, 5.95, 17.24], [4.23, 3.98, 19.21], [2.81, 5.96, 19.23], [2.81, 1.99, 19.23], [4.23, 0.0, 19.24], [0.0, 3.98, 21.21], [2.81, 3.98, 21.21], [1.4, 5.98, 21.21], [1.4, 1.98, 21.21], [4.23, 0.0, 23.19], [2.81, 1.99, 23.2], [2.81, 5.96, 23.2], [4.23, 3.98, 23.21], [0.0, 0.0, 25.19], [2.81, 0.0, 25.19], [1.4, 2.0, 25.19], [1.4, 5.95, 25.19], [4.11, 3.89, 27.16], [2.88, 5.89, 27.11], [2.77, 1.95, 27.24], [4.23, 7.92, 27.18], [5.61, 3.99, 28.92], [2.75, 4.07, 29.36], [1.37, 6.03, 28.91], [1.28, 1.95, 29.09], [2.78, 6.4, 30.77], [4.6, 4.73, 30.9], [1.85, 3.76, 53.2], [1.85, 2.09, 52.7], [1.85, 0.22, 52.72], [1.85, 4.93, 51.71], [4.66, 3.0, 51.1], [0.54, 7.88, 51.28], [3.16, 7.88, 51.28], [3.18, 1.9, 51.32], [3.34, 6.07, 51.3], [0.51, 1.9, 51.33], [0.36, 6.07, 51.31], [1.85, 0.15, 49.89], [4.66, 0.01, 50.06], [4.66, 5.99, 49.92], [1.85, 2.05, 49.75], [1.85, 3.94, 49.7], [4.66, 4.1, 49.63], [4.66, 0.92, 48.31], [1.85, 7.05, 48.25], [3.24, 4.06, 48.29], [0.46, 4.06, 48.29], [0.29, 5.98, 48.3], [0.56, 2.1, 48.28], [3.4, 5.98, 48.3], [3.14, 2.1, 48.28], [4.66, 4.1, 46.93], [1.85, 3.97, 46.92], [1.85, 2.05, 46.77], [4.66, 6.02, 46.77], [4.66, 7.94, 46.61], [1.85, 0.13, 46.61], [1.85, 4.94, 45.24], [4.66, 3.13, 45.24], [0.44, 0.06, 45.24], [3.25, 0.06, 45.24], [3.12, 1.99, 45.24], [3.39, 6.08, 45.24], [0.57, 2.0, 45.24], [0.31, 6.08, 45.24], [1.85, 0.13, 43.87], [4.66, 7.95, 43.87], [4.66, 6.02, 43.71], [1.85, 2.05, 43.71], [1.85, 3.97, 43.55], [4.66, 4.1, 43.55], [4.66, 0.96, 42.18], [1.85, 7.11, 42.18], [3.25, 4.04, 42.18], [0.44, 4.04, 42.18], [0.31, 5.97, 42.18], [0.57, 2.1, 42.18], [3.39, 5.97, 42.18], [3.12, 2.1, 42.18], [4.66, 4.1, 40.81], [1.85, 3.97, 40.81], [1.85, 2.05, 40.65], [4.66, 6.02, 40.65], [4.66, 7.94, 40.49], [1.85, 0.13, 40.49], [1.85, 4.94, 39.12], [4.66, 3.13, 39.12], [0.44, 0.06, 39.12], [3.25, 0.06, 39.12], [3.12, 1.99, 39.12], [3.39, 6.08, 39.12], [0.57, 2.0, 39.12], [0.31, 6.08, 39.12], [1.85, 0.13, 37.75], [4.66, 7.95, 37.75], [4.66, 6.02, 37.59], [1.85, 2.05, 37.59], [1.85, 3.97, 37.43], [4.66, 4.1, 37.43], [4.66, 0.97, 36.09], [1.85, 7.04, 36.13], [3.26, 4.04, 36.06], [0.44, 4.04, 36.07], [0.29, 5.96, 36.05], [0.57, 2.11, 36.06], [3.4, 5.96, 36.05], [3.13, 2.11, 36.06], [4.66, 4.05, 34.66], [1.83, 3.96, 34.66], [1.85, 2.08, 34.57], [4.67, 5.97, 34.49], [4.7, 0.03, 34.36], [1.84, 0.2, 34.5], [1.84, 4.92, 32.93], [4.63, 3.21, 32.89], [0.55, 7.89, 33.12], [3.22, 0.03, 33.21], [3.13, 1.95, 32.98], [3.31, 6.14, 33.15], [0.46, 1.85, 32.85], [0.35, 6.1, 33.1], [1.99, 0.05, 31.69], [1.8, 1.99, 31.52], [1.89, 3.82, 31.33]], "relaxed_positions_A": [[4.3, 0.24, 7.28], [3.05, 2.12, 7.78], [0.01, 0.03, 9.3], [2.81, 7.94, 9.25], [1.38, 2.06, 9.39], [1.4, 6.0, 9.25], [4.23, 3.98, 11.27], [2.76, 5.95, 11.25], [2.85, 1.96, 11.31], [4.21, 7.91, 11.27], [0.0, 3.98, 13.26], [2.81, 3.98, 13.26], [1.4, 5.98, 13.26], [1.4, 1.98, 13.26], [4.23, 0.0, 15.24], [2.81, 1.99, 15.25], [2.81, 5.96, 15.25], [4.23, 3.98, 15.26], [0.0, 0.0, 17.24], [2.81, 0.0, 17.24], [1.4, 2.0, 17.24], [1.4, 5.95, 17.24], [4.23, 3.98, 19.21], [2.81, 5.96, 19.23], [2.81, 1.99, 19.23], [4.23, 0.0, 19.24], [0.0, 3.98, 21.21], [2.81, 3.98, 21.21], [1.4, 5.98, 21.21], [1.4, 1.98, 21.21], [4.23, 0.0, 23.19], [2.81, 1.99, 23.2], [2.81, 5.96, 23.2], [4.23, 3.98, 23.21], [0.0, 0.0, 25.19], [2.81, 0.0, 25.19], [1.4, 2.0, 25.19], [1.4, 5.95, 25.19], [4.1, 3.89, 27.17], [2.86, 5.9, 27.12], [2.77, 1.93, 27.22], [4.23, 7.93, 27.19], [5.59, 4.04, 28.96], [2.76, 4.13, 29.38], [1.34, 6.07, 28.91], [1.29, 2.01, 29.11], [2.74, 6.45, 30.76], [4.58, 4.79, 30.96], [1.86, 3.77, 53.25], [1.86, 2.1, 52.75], [1.86, 0.23, 52.78], [1.86, 4.94, 51.76], [4.67, 3.02, 51.16], [0.55, 7.89, 51.34], [3.16, 7.89, 51.33], [3.19, 1.91, 51.38], [3.34, 6.08, 51.36], [0.52, 1.91, 51.38], [0.37, 6.08, 51.36], [1.86, 0.17, 49.94], [4.67, 0.02, 50.12], [4.67, 6.0, 49.98], [1.85, 2.06, 49.81], [1.86, 3.96, 49.75], [4.67, 4.11, 49.68], [4.67, 0.94, 48.36], [1.85, 7.06, 48.3], [3.24, 4.07, 48.35], [0.47, 4.07, 48.35], [0.3, 5.99, 48.35], [0.56, 2.11, 48.33], [3.41, 5.99, 48.35], [3.15, 2.11, 48.33], [4.67, 4.11, 46.98], [1.85, 3.98, 46.98], [1.85, 2.06, 46.82], [4.67, 6.04, 46.82], [4.67, 7.96, 46.66], [1.85, 0.14, 46.66], [1.85, 4.95, 45.29], [4.67, 3.14, 45.29], [0.45, 0.07, 45.29], [3.26, 0.07, 45.29], [3.13, 2.01, 45.29], [3.39, 6.09, 45.29], [0.58, 2.01, 45.29], [0.32, 6.09, 45.29], [1.86, 0.14, 43.92], [4.67, 7.96, 43.92], [4.67, 6.04, 43.76], [1.86, 2.06, 43.76], [1.86, 3.98, 43.6], [4.67, 4.12, 43.6], [4.67, 0.98, 42.23], [1.85, 7.12, 42.23], [3.26, 4.05, 42.23], [0.45, 4.05, 42.23], [0.32, 5.98, 42.23], [0.58, 2.11, 42.23], [3.39, 5.98, 42.23], [3.13, 2.11, 42.23], [4.67, 4.11, 40.86], [1.85, 3.98, 40.86], [1.85, 2.06, 40.7], [4.67, 6.04, 40.7], [4.67, 7.96, 40.54], [1.85, 0.14, 40.54], [1.85, 4.95, 39.17], [4.67, 3.14, 39.17], [0.45, 0.07, 39.17], [3.26, 0.07, 39.17], [3.13, 2.01, 39.17], [3.39, 6.09, 39.17], [0.58, 2.01, 39.17], [0.32, 6.09, 39.17], [1.86, 0.14, 37.8], [4.67, 7.96, 37.8], [4.67, 6.04, 37.64], [1.86, 2.06, 37.64], [1.86, 3.98, 37.48], [4.67, 4.12, 37.48], [4.67, 0.99, 36.13], [1.86, 7.06, 36.16], [3.26, 4.05, 36.11], [0.44, 4.05, 36.11], [0.3, 5.97, 36.12], [0.58, 2.12, 36.12], [3.41, 5.97, 36.13], [3.13, 2.12, 36.12], [4.67, 4.06, 34.72], [1.84, 3.98, 34.71], [1.85, 2.1, 34.61], [4.68, 5.98, 34.54], [4.71, 0.04, 34.43], [1.85, 0.22, 34.56], [1.86, 4.93, 32.95], [4.63, 3.23, 32.92], [0.56, 7.91, 33.17], [3.23, 0.05, 33.27], [3.14, 1.97, 33.04], [3.3, 6.16, 33.26], [0.46, 1.87, 32.92], [0.37, 6.11, 33.17], [2.01, 0.07, 31.75], [1.8, 2.0, 31.56], [1.89, 3.82, 31.37]], "largest_force_eV_per_A": 0.041}, "notes_on_the_results": {"warnings": ["Cu₃NbSe₄'s bare levels, and so the dipole, are those of its partly filled plane, and may be far from a real surface's. So may the line-up, where the crystals hardly bond.", "ZnGa₂O₄'s bare levels, and so the dipole, are those of its partly filled plane, and may be far from a real surface's. So may the line-up, where the crystals hardly bond."]}, "run_times": ["structure search with the learned potential PET-MAD and D3 (146 atoms): 486 s on 16 vCPUs (AMD EPYC).", "r²SCAN+rVV10 potentials and edges of a bulk crystal in our DFT code, 2 runs (8 to 14 atoms): 4 to 6 s each on 16 vCPUs (AMD EPYC).", "HSE06 band edges of a bulk crystal in our DFT code, 2 runs (8 to 14 atoms): 18 to 23 s each on 16 vCPUs (AMD EPYC, Intel Xeon).", "r²SCAN+rVV10 relaxation of a slab in our DFT code, 3 runs (48 to 146 atoms): 92 to 955 s each on 16 vCPUs (Intel Xeon).", "r²SCAN+rVV10 single point of a slab in our DFT code, 3 runs (48 to 146 atoms): 42 to 651 s each on 16 vCPUs (AMD EPYC, Intel Xeon)."]}